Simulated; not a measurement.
{"formula": "Sc20Si12C", "space_group": "P2/m", "property": "Bader charges", "method": {"name": "r²SCAN, with Bader's analysis of the density", "program": "our DFT code", "known_error": "In our tests on over 100 crystals, our DFT code's and VASP's mean charges of an element differed by 0.01 e in the median, and by about 0.3 e at most, in perchlorates, where our DFT code's match a calculation with all the electrons."}, "notes": ["Sites are numbered by element in the order of the structure's list, and are given only where an element's atoms differ by 0.05 e or more.", "A Bader charge is not an oxidation state: in a salt it's usually smaller, and in an alloy it also counts how the atoms share the space.", "Our own script averages the atoms' charges, and gives any maximum of the density on a bond between two like atoms of a non-metal or metalloid to those atoms.", "Electrons between the atoms, as in an electride, count as an atom's unless the density has a maximum there."], "structure": {"cell": {"a": 5.85, "b": 13.668, "c": 7.895, "beta": 90.02}, "sites": [["Sc", "2i", 0, 0.3357, 0], ["Sc", "2j", 0.5, 0.3312, 0], ["Sc", "2k", 0, 0.1697, 0.5], ["Sc", "2l", 0.5, 0.1643, 0.5], ["Sc", "2m", 0.2268, 0, 0.7659], ["Sc", "2n", 0.2521, 0.5, 0.2577], ["Sc", "4o", 0.2269, 0.1174, 0.1178], ["Sc", "4o", 0.2518, 0.3794, 0.6202], ["Si", "2m", 0.2402, 0, 0.4001], ["Si", "2n", 0.2556, 0.5, 0.8946], ["Si", "4o", 0.2461, 0.1999, 0.8005], ["Si", "4o", 0.2525, 0.303, 0.3025], ["C", "1a", 0, 0, 0]], "relaxed_in": "r²SCAN", "starting_structure": "a guess, made by putting other elements into another crystal's structure, and relaxing or resizing it with learned potentials"}, "values": {"mean_charges_e": {"Sc": 1.44, "Si": -2.17, "C": -2.35}, "charges_of_unlike_sites_e": {"Sc1": 1.44, "Sc2": 1.46, "Sc3": 1.44, "Sc4": 1.46, "Sc5": 1.53, "Sc6": 1.35, "Sc7": 1.53, "Sc8": 1.35, "Si1": -2.11, "Si2": -2.22, "Si3": -2.13, "Si4": -2.21}, "mean_basin_volumes_Å3": {"Sc": 12.3, "Si": 30.1, "C": 18.6}, "electrons_outside_the_atoms_per_formula_unit": 0.47}, "ground_state": {"method": "r²SCAN", "program": "our DFT code", "energy_above_hull_meV_per_atom": 2, "magnetic_order": "none"}, "notes_on_the_results": {"notes": ["The density has maxima away from the nuclei, whose 0.47 electrons per formula unit belong to no atom."]}, "run_times": {"this_property": ["Our DFT code, r²SCAN single point with Bader charges (33 atoms, 150 k-points): 70 s on 16 vCPUs (Intel Xeon)."]}}